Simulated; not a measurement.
{"formula": "CaRh2In9", "space_group": "P6/mmm", "property": "orbital make-up of the electronic states", "method": {"name": "r²SCAN, with Löwdin's projections of the states", "program": "our DFT code", "known_error": "In our tests on 61 crystals, our DFT code and VASP agreed within 0.05 eV on a centre and 1 point on a share nine times in ten, but another choice of orbitals often changes a share by 10 to 60% of itself, and typically moves a centre by 0.1 eV, or by 0.3 for an early metal's d and 0.7 for a metal's p."}, "notes": ["Our DFT code projects the states on free atoms' orbitals, made orthogonal by Löwdin's method, and our own script averages over energy, so counts and shares are approximate.", "A shell's centre is the mean energy of the middle 80% of its filled states, over all its element's atoms, and its marks are the means around their 10% and 90% points. Its count includes its share of the bonds, so a formally empty shell has one too.", "Energies are from the Fermi level, and states are counted down to −12 eV, or −17 for In 5s and In 5p. A shell may have gaps between its marks, so its centre is a mean and needn't be a level. Weight in a distant band can pull a mark far out, and the centre too.", "Densities of states are of both spins, and are converged to about 5%, except beside narrow peaks and in dips. Those at the Fermi level are averaged over about 0.1 eV, so beside a steep edge they take in its tail.", "The rest of the states lies in shells that aren't named, such as most elements' outer s, or in no orbital, as between the atoms. Most metals' empty p shells aren't projected on, so their neighbours' counts and shares take in part of that weight.", "The empty d shell of Ca is projected on for the shares, and not for the counts.", "The d shell of Ca is wide enough to take in part of the neighbours' states, so its weight at the Fermi level can be too high.", "These states are calculated without spin–orbit coupling, which would split In 5p."], "values": {"filled_shells": {"Rh 4d": {"electrons_per_atom": 8.4, "centre_eV": -2.88, "lower_mark_eV": -4.4, "upper_mark_eV": -1.5}, "In 5s": {"electrons_per_atom": 1.1, "centre_eV": -5.85, "lower_mark_eV": -9.0, "upper_mark_eV": -2.4}, "In 5p": {"electrons_per_atom": 2.1, "centre_eV": -3.5, "lower_mark_eV": -7.8, "upper_mark_eV": -0.9}}, "states_at_the_fermi_level_per_eV_per_atom": 0.31, "mean_states_per_eV_per_atom_in_ranges_from_the_fermi_level": {"−1.5 to 0 eV": 0.38, "−0.3 to 0 eV": 0.23, "0 to 0.3 eV": 0.31, "0 to 1.5 eV": 0.47}, "shares_at_the_fermi_level_percent": {"In 5p": 39, "Rh 4d": 22, "In 5s": 19, "Ca 3d": 7, "the rest": 13}, "states_at_the_fermi_level_per_eV_per_atom_of_its_element": {"Ca 3d": 0.27, "Rh 4d": 0.4, "In 5s": 0.081, "In 5p": 0.16}}, "structure": {"cell": {"a": 8.914, "c": 4.155}, "sites": [["Ca", "1a", 0, 0, 0], ["Rh", "2c", "1/3", "2/3", 0], ["In", "3f", 0.5, 0, 0], ["In", "6m", 0.203, 0.406, 0.5]], "relaxed_in": "r²SCAN", "starting_structure": "a guess, made by putting other elements into a structure that learned potentials had estimated from like compounds, and scaling its cell"}, "ground_state": {"method": "r²SCAN", "program": "our DFT code", "energy_above_hull_meV_per_atom": 54, "magnetic_order": "none"}, "notes_on_the_results": {"notes": ["Within 1.5 eV of the Fermi level the density of states, per eV and atom and averaged over about 0.1 eV, is highest (0.74) at the upper end of that range. Within 1.5 eV of the Fermi level it is lowest (0.20) at −0.25 eV."]}, "run_times": {"this_property": ["Our DFT code, r²SCAN single point with density of states, 2 runs (12 atoms, 225 k-points, 1,296-point k-mesh for the density of states): 20 to 24 s each on 16 vCPUs.", "Of these, the runs added for the analysis of the shells (methods run: r²SCAN) used 5.3 vCPU-minutes.", "Of these, the runs added for the analysis of the Fermi level (methods run: r²SCAN) used 6.4 vCPU-minutes.", "A calculation may also rest on runs that weren't added for it."]}}